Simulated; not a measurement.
{"formula": "LaVOS2", "space_group": "C2/m", "property": "a calculation that gave no result", "of": {"calculation": "small strains"}, "method": {"name": "small strains, for the crystal as relaxed in r²SCAN", "program": "The DFT code for the ground state"}, "notes": ["The remaining notes are on the crystal's structure and ground state.", "r²SCAN can choose the wrong magnetic order, or give one to a crystal that really has none."], "caution": "The crystal's structure or ground state is in some doubt; see the notes after the results.", "structure": {"cell": {"a": 11.532, "b": 3.764, "c": 8.115, "beta": 90.5}, "sites": [["La", "4i", 0.2358, 0, 0.7097], ["V", "2a", 0, 0, 0], ["V", "2d", 0, 0.5, 0.5], ["O", "4i", 0.3357, 0, 0.4409], ["S", "4i", 0.041, 0, 0.301], ["S", "4i", 0.3646, 0, 0.035]], "relaxed_in": "r²SCAN", "starting_structure": "a guess, made by putting other elements into another crystal's structure, and relaxing or resizing it with learned potentials"}, "ground_state": {"method": "r²SCAN", "program": "dft", "energy_above_hull_meV_per_atom": 3, "magnetic_order": "antiferromagnetic", "kind_of_order_is_decided_in_this_method": false}, "notes_on_the_results": {"notes": ["A strained cell's electrons did not reach self-consistency.", "The remaining notes are on the crystal's structure and ground state.", "The magnetic order is undecided, since the lowest states are too close to rank with confidence.", "Without a U, the gap in r²SCAN of a compound with moments on an open d shell can be several times too narrow."]}, "run_times": {"this_calculation": ["r²SCAN relaxation in a fixed cell for the elastic constants, with its SCF unconverged, 4 runs (20 atoms, 490 k-points, spin-polarised): 4.6 to 12 min each on 16 vCPUs (AMD EPYC), summing to 32 min."]}}